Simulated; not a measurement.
{"formula": "La5Al2As", "space_group": "I4/mcm", "property": "plasma frequency and Fermi velocity", "method": {"name": "r²SCAN", "program": "The DFT code and BoltzTraP2 26.3.1", "known_error": "In our tests on 28 metals, its plasma frequencies missed the measured ones by 13% in the median and were mostly too high, most of all in the magnets Fe and FeSn, at 1.7 and 2.6 times the measured."}, "notes": ["BoltzTraP2 interpolated the bands from 5566 irreducible k-points. The sums over the Fermi surface are at 300 K, without spin–orbit coupling. The plasma frequency is Drude's, unscreened. All electrons are taken to have one mean free path λ, which isn't calculated. Correlations that make electrons heavier are left out.", "These are the figures of the magnetic order that is given, and can change much with that order."], "caution": "The crystal's structure or ground state is in some doubt; see the notes after the results.", "structure": {"cell": {"a": 8.584, "c": 12.818}, "sites": [["La", "4c", 0, 0, 0], ["La", "16l", 0.172, 0.672, 0.1542], ["Al", "8h", 0.3809, 0.8809, 0], ["As", "4a", 0, 0, 0.25]], "relaxed_in": "r²SCAN", "starting_structure": "a guess, made by putting other elements into a known structure and scaling its cell"}, "values": {"plasma_frequency_eV": 2.03, "rms_fermi_velocity_1e5_m_per_s": 2.26, "resistivity_times_mean_free_path_1e-16_ohm_m2": 29.6, "lowest_plasma_frequency_eV": 1.64, "highest_plasma_frequency_eV": 2.64, "resistivity_times_mean_free_path_along_best_axis_1e-16_ohm_m2": 19.0, "resistivity_times_mean_free_path_along_worst_axis_1e-16_ohm_m2": 41.1, "spin_polarisation_of_current_percent": -2}, "ground_state": {"method": "r²SCAN", "program": "dft", "energy_above_hull_meV_per_atom": 76, "magnetic_order": "ferromagnetic", "kind_of_order_is_decided_in_this_method": false}, "notes_on_the_results": {"notes": ["The plasma frequency is 1.64 eV in the ab plane and 2.64 along c, with a root mean square of 2.03.", "The resistivity times λ is 41.1 × 10⁻¹⁶ Ω m² in the ab plane and 19.0 along c, with a harmonic mean of 29.6.", "The mean plasma frequency is 1.42 eV for the majority spin and 1.44 eV for the minority spin, which add in squares. In these sums the two spins have 0.46 and 0.44 states per eV and atom, with root-mean-square velocities of 2.22 and 2.30 × 10⁵ m/s. With one relaxation time, the current's spin polarisation is 2%, in favour of the minority spin.", "The remaining notes are on the crystal's structure and ground state.", "The magnetic order is undecided, since the lowest states are too close to rank with confidence. DFT often gives a metal weak moments that the real one lacks, so this one's may not be real."]}, "run_times": {"this_property": ["r²SCAN single point with band energies, 23 runs (16 atoms, 200 k-points, spin-polarised): from 41 s (bands at 50 k-points) to 4.1 min (bands at 664 k-points) on 16 vCPUs, summing to 52 min.", "BoltzTraP2, band interpolation and Boltzmann transport, 6 runs (16 atoms): from 6 s (20 bands, 27 irreducible k-points) to 41 s (23 bands, 1,992 irreducible k-points) on 4 vCPUs (AMD EPYC), summing to 77 s.", "BoltzTraP2, band interpolation and Boltzmann transport (16 atoms, 23 bands, 5,566 irreducible k-points): 3.8 min on 32 vCPUs (AMD EPYC).", "Together these used 16 vCPU-hours."]}}